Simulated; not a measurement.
{"property": "cleavage with guests", "host": "AlN", "host_structure": "wurtzite", "plane": "(1 0 -1 0)", "guest": "P on N sites", "coverage": "1.62 per nm², which is 1 in 4 of the plane's own cells", "series": ["The cleavage of wurtzite AlN on (1 0 -1 0), with guests on N sites, 1 in 4 cells", "The cleavage of wurtzite AlN on (1 0 -1 0), with P on N sites"], "definition": "The guests lie in an ordered sheet at the cut. The work of separation is the energy to part the crystal at a cut, per unit area, and so is the sum of the two new faces' energies. The rigid one moves the two sides apart with no atom relaxed, and the traction is its slope with the opening. The relaxed work's change for each guest is the guest's energy on the new face less that in the crystal, which is the segregation energy in Rice and Wang's theory of embrittlement. A negative one weakens the crystal. The number of guests is fixed, as in a fast fracture, and every cell is neutral. The relaxed work takes them from their lowest form in the crystal to their lowest on a face, and the rigid one parts the crystal as it has relaxed around them. The rigid values are those of one cut. The cut one layer further along, or one that leaves the guests on the other half, can be weaker. Other defects of the same atoms in the crystal, such as an interstitial guest beside a vacancy, weren't searched, and may be lower. The z axis is the plane's normal, so a slab's upper face is (1 0 -1 0).", "method": "r²SCAN in VASP 6.6.1 (a patched build), on 64 sites that are 10.8 Å thick, in a cell of 7.96 × 7.96 Å at 77°, with about 12.5 Å of vacuum once they're apart. The learned potential PET-MAD ranked the plane's cuts, of which r²SCAN's lowest was taken, and searched the clean faces for a reconstruction in this cell. It then relaxed the guest from the faces' outermost N sites, and from each sort of N site in the crystal, in 58 relaxations. r²SCAN relaxed the lowest forms, and every value and structure here is DFT's. In the crystal the plane's lattice and the cell's lean were held, and its height relaxed on the coarser mesh, so the traction at no opening isn't quite zero. The guest was given no moment of its own in its relaxations. Proposed forms in which a layer peels off were left out, since in a metastable crystal they begin another phase. So were clean faces on which the search's heat or hard shakes had put an atom on another element's site, or sunk one metal below another, which takes diffusion. The slab's middle, with 16 of its atoms, was held as in the crystal. The rest was relaxed on 8 k-points, and the energy is on 25 k-points, with Gaussian smearing of 0.1 eV and, where its faces differ, a dipole correction. A relaxation had that only if the slab has a gap and its two vacuum levels differ by over 1 eV. The closed cell has the same points in the plane, and its cut was opened by lengthening its third vector, with fewer points along that as it opens. All values are from plane waves to 600 eV and the PAW datasets Al, N_GW_new and P_h. Stresses were corrected for the basis's Pulay stress. Moments, parallel on each face, were tried on the atoms that lose bonds, in the rigid cut and in any low slab with a gap under 0.6 eV. A magnetic state is given if it's over 4 meV lower, so where moments are just setting in, a traction can be too high by a few per cent of the peak. PBEsol and r²SCAN+rVV10 repeated the key energies, and the traction at r²SCAN's peak, as single points on its structures, strained to their own lattices, but for r²SCAN+rVV10, which is on r²SCAN's. HSE06 repeated the relaxed work on the unstrained structures and 4 k-points, with r²SCAN's change to the finer mesh added. The other functionals had the starting moments of r²SCAN's magnetic states, and tried no others. Bader's charges are from critic2. Neighbours are listed out to 2.30 Å, or to 1.22 times the nearest one's distance if that is more, and gaps are those on the k-mesh. There is no spin–orbit coupling, zero-point motion or temperature.", "known_errors": "Values of this sort haven't been checked against measurements. In a few tests, a finer k-mesh, a thicker slab or single points in a second code, our DFT code, moved a guest's change in the relaxed work by about 0.01 eV, or under 1% of its cell's work. A harder search of 9 random cases moved none by over 0.01 eV. Those forms are included, but a face, or a guest on a site, may have a lower one too. The changes in the rigid work and the traction depend far more on the guest's form, and on how it lies to the cut: with N in AlN, two equally low forms give the first as 0.0 and −1.0 eV. ", "doubts": ["Some of these results are doubtful; see the notes after them."], "change_in_the_relaxed_work_eV_per_guest": {"r2SCAN": -2.97, "PBEsol": -2.85, "r2SCAN+rVV10": -2.99, "HSE06": -2.9}, "agreement_on_that_change": "The methods agree on the sign. They span 0.14 eV, or 5% of their mean size.", "change_in_the_relaxed_work_percent": {"r2SCAN": -15.9, "PBEsol": -15.7, "r2SCAN+rVV10": -14.8, "HSE06": -16.1}, "change_in_the_rigid_work_eV_per_guest": {"r2SCAN": -1.81, "PBEsol": -1.68, "r2SCAN+rVV10": -1.82}, "change_in_the_peak_traction_percent": {"r2SCAN": -5.6, "PBEsol": -5.5, "r2SCAN+rVV10": -5.5}, "agreement_on_the_traction's_change": "The methods agree on the sign. They span 0.1 percentage points, or 2% of their mean size.", "relaxed_work_of_separation_J_per_m2": {"with_guests": {"r2SCAN": 4.07, "PBEsol": 3.96, "r2SCAN+rVV10": 4.46, "HSE06": 3.92}, "clean": {"r2SCAN": 4.84, "PBEsol": 4.69, "r2SCAN+rVV10": 5.24, "HSE06": 4.67}}, "peak_traction_GPa": {"with_guests": {"r2SCAN": 42.0, "PBEsol": 39.8, "r2SCAN+rVV10": 42.8}, "clean": {"r2SCAN": 44.5, "PBEsol": 42.1, "r2SCAN+rVV10": 45.3}}, "cut": {"bonds_broken_in_the_cell": "8 Al–N of 1.89 Å", "outermost_atoms": "4 Al + 4 N on both faces", "gap_between_its_atomic_planes_ang": 1.79}, "perfect_crystal_r2SCAN": {"space_group": "P6_3mc (186)", "conventional_cell_to_which_the_indices_refer": {"a_ang": 3.105, "c_ang": 4.975, "gamma": 120.0}, "gap_eV": 4.93, "atoms": [{"element": "Al", "neighbours_ang": "3 N at 1.887, 1 N at 1.899", "bader_charge_e": 2.41}, {"element": "N", "neighbours_ang": "3 Al at 1.887, 1 Al at 1.899", "bader_charge_e": -2.41}]}, "guest_in_the_crystal_r2SCAN": {"distance_from_the_cut's_middle_ang": 0.9, "neighbours_ang": "3 Al at 2.184, 1 Al at 2.217", "bader_charge_e": -2.28, "expansion_along_the_normal_ang": 0.13, "gap_eV": 4.21, "starts_on_the_coarser_mesh": [{"start": "one of the search's", "ended": "as the one given"}, {"start": "a shake of the best", "energy_eV": 0.0}], "structure": {"cell_ang": [[6.21, -4.975, 0.0], [6.21, 4.975, 0.0], [0.0, 0.0, 10.886]], "atoms_ang": ["Al 0.000 -0.097 1.180", "N 0.000 -1.969 0.969", "Al 1.582 -2.502 1.840", "N 1.576 -4.381 1.833", "Al 1.573 0.007 3.679", "N 1.558 -1.893 3.636", "Al 3.110 -2.484 4.536", "N 3.080 -4.378 4.537", "Al 3.138 0.003 6.307", "N 3.111 -1.892 6.330", "Al 4.652 -2.473 7.264", "N 4.606 -4.381 7.203", "Al 4.676 0.091 9.046", "N 4.629 -1.793 9.035", "Al 6.210 -2.148 9.985", "Al 3.093 0.005 0.907", "N 3.112 -1.900 0.900", "Al 4.670 -2.471 1.822", "N 4.630 -4.382 1.900", "Al 4.661 0.001 3.621", "N 4.660 -1.897 3.631", "Al 6.210 -2.487 4.543", "N 6.210 -4.387 4.558", "Al 6.210 -0.005 6.326", "N 6.210 -1.907 6.347", "Al 7.767 -2.473 7.264", "N 7.814 -4.381 7.203", "Al 7.743 0.091 9.046", "N 7.791 -1.793 9.035", "Al 9.277 -2.491 9.980", "N 9.363 -4.377 9.987", "Al 6.210 0.088 0.939", "N 6.210 -1.796 0.951", "Al 7.749 -2.471 1.822", "N 7.790 -4.382 1.900", "Al 7.758 0.001 3.621", "N 7.759 -1.897 3.631", "Al 9.310 -2.484 4.536", "N 9.339 -4.378 4.537", "Al 9.282 0.003 6.307", "N 9.308 -1.892 6.330", "Al 10.862 -2.495 7.220", "N 10.881 -4.379 7.226", "Al 10.648 -0.098 8.937", "N 10.820 -1.967 9.029", "Al 12.419 -2.410 9.983", "N 12.419 -4.352 9.992", "Al 9.326 0.005 0.907", "N 9.308 -1.900 0.900", "Al 10.837 -2.502 1.840", "N 10.843 -4.381 1.833", "Al 10.846 0.007 3.679", "N 10.861 -1.893 3.636", "Al 12.419 -2.480 4.535", "N 12.419 -4.384 4.529", "Al 12.419 0.013 6.363", "N 12.419 -1.888 6.340", "Al 13.976 -2.495 7.220", "N 13.958 -4.379 7.226", "Al 14.191 -0.098 8.937", "N 14.018 -1.967 9.029", "Al 15.562 -2.491 9.980", "N 15.475 -4.377 9.987", "P 6.210 -4.365 9.997"]}}, "guest_on_a_face_r2SCAN": {"face": "upper", "height_over_the_host's_outermost_atom_ang": 0.87, "neighbours_ang": "1 Al at 2.228, 2 Al at 2.341", "bader_charge_e": -2.12, "slab_gap_eV": 2.44, "ionisation_energy_of_the_highest_filled_level_which_may_be_a_surface_state_eV": {"upper_face": 5.45, "lower_face": 5.02}, "starts_on_the_coarser_mesh": [{"start": "one of the search's", "ended": "as the one given"}, {"start": "a shake of the best", "energy_eV": 0.0}], "structure": {"cell_ang": [[6.21, -4.975, 0.0], [6.21, 4.975, 0.0], [0.0, 0.0, 21.5]], "atoms_ang": ["Al 0.000 0.864 6.564", "N 0.000 -2.384 6.313", "Al 1.552 -1.793 7.029", "N 1.553 -4.876 7.105", "Al 1.552 -0.029 9.016", "N 1.552 -1.898 8.987", "Al 3.104 -2.476 9.835", "N 3.104 -4.375 9.835", "Al 3.104 0.011 11.628", "N 3.104 -1.887 11.628", "Al 4.664 -2.481 12.492", "N 4.668 -4.375 12.534", "Al 4.686 0.059 14.361", "N 4.670 -1.852 14.315", "Al 6.209 -2.489 15.093", "Al 3.104 0.863 6.566", "N 3.104 -2.384 6.313", "Al 4.657 -1.793 7.029", "N 4.657 -4.876 7.103", "Al 4.658 -0.029 9.019", "N 4.657 -1.899 8.987", "Al 6.209 -2.476 9.835", "N 6.209 -4.375 9.835", "Al 6.209 0.011 11.628", "N 6.209 -1.887 11.628", "Al 7.755 -2.481 12.492", "N 7.750 -4.375 12.534", "Al 7.732 0.059 14.361", "N 7.749 -1.852 14.315", "Al 9.308 -2.594 14.951", "N 9.373 -4.338 15.133", "Al 6.209 0.863 6.568", "N 6.209 -2.383 6.313", "Al 7.762 -1.793 7.029", "N 7.761 -4.876 7.103", "Al 7.760 -0.029 9.019", "N 7.762 -1.899 8.987", "Al 9.314 -2.476 9.835", "N 9.314 -4.375 9.835", "Al 9.314 0.011 11.628", "N 9.314 -1.887 11.628", "Al 10.867 -2.496 12.476", "N 10.869 -4.382 12.487", "Al 10.782 0.018 14.396", "N 10.851 -1.863 14.290", "Al 12.419 -2.540 14.993", "N 12.419 -4.309 15.138", "Al 9.314 0.863 6.566", "N 9.314 -2.384 6.313", "Al 10.867 -1.793 7.029", "N 10.866 -4.876 7.105", "Al 10.866 -0.029 9.016", "N 10.866 -1.898 8.987", "Al 12.419 -2.476 9.835", "N 12.419 -4.375 9.835", "Al 12.419 0.011 11.628", "N 12.419 -1.887 11.628", "Al 13.971 -2.496 12.476", "N 13.969 -4.382 12.487", "Al 14.056 0.018 14.396", "N 13.987 -1.863 14.290", "Al 15.530 -2.594 14.951", "N 15.465 -4.338 15.133", "P 6.209 -4.519 16.011"]}}, "clean_slab_r2SCAN": {"slab_gap_eV": 3.51, "ionisation_energy_of_the_highest_filled_level_which_may_be_a_surface_state_eV": 5.92, "largest_move_from_the_crystal's_sites_ang": 0.91}, "rigid_opening_with_guests_r2SCAN": {"columns": ["opening_ang", "energy_J_per_m2", "traction_GPa", "gap_eV"], "rows": ["0 | 0.0 | -0.01 | 4.21", "0.25 | 0.547 | 36.0 | 3.79", "0.45 | 1.347 | 42.0 | 3.4", "0.65 | 2.173 | 39.8 | 3.0", "0.9 | 3.082 | 32.6 | 2.5", "1.4 | 4.324 | 17.7 | 1.74", "2.2 | 5.158 | 5.46 | 1.16", "apart | 5.535 | – | 1.1"]}, "rigid_opening_clean_r2SCAN": {"columns": ["opening_ang", "energy_J_per_m2", "traction_GPa", "gap_eV"], "rows": ["0 | 0.0 | 0.0 | 4.93", "0.25 | 0.578 | 38.1 | 4.64", "0.45 | 1.426 | 44.5 | 4.35", "0.65 | 2.302 | 42.3 | 4.01", "0.9 | 3.273 | 35.0 | 3.47", "1.4 | 4.626 | 19.7 | 2.49", "2.2 | 5.569 | 6.28 | 1.83", "apart | 6.005 | – | 1.73"]}, "notes_on_the_results": {"doubts": ["The clean slab's relaxation reaches its held middle, whose bonds changed by up to 1.4% and whose forces reach 0.5 eV/Å. So a thicker slab may give a lower work."]}, "run_times": ["r²SCAN relaxation of the crystal, in VASP (4 atoms): 196 s on 16 vCPUs (AMD EPYC).", "a search of cuts and their faces on the learned potential PET-MAD (16 atoms): 125 s on 16 vCPUs (AMD EPYC).", "r²SCAN relaxation of a slab, in VASP, 2 runs (16 atoms): 266 to 466 s each on 16 vCPUs (AMD EPYC).", "r²SCAN relaxation of a slab, from a shake, in VASP (16 atoms): 495 s on 16 vCPUs (AMD EPYC).", "a search of faces in a wider cell on the learned potential PET-MAD (64 atoms): 728 s on 16 vCPUs (AMD EPYC).", "r²SCAN relaxation of a slab, in VASP, 2 runs (64 atoms): 514 to 977 s each on 32 vCPUs (AMD EPYC).", "r²SCAN relaxation of a slab, from a shake, in VASP, 2 runs (64 atoms): 1,922 to 3,745 s each on 32 vCPUs (AMD EPYC).", "a search of a guest's sites on the learned potential PET-MAD (64 atoms): 326 s on 16 vCPUs (AMD EPYC).", "r²SCAN single point of the closed cell, in VASP, 5 runs (64 atoms): 88 to 560 s each on 32 vCPUs (AMD EPYC, Intel Xeon).", "r²SCAN single point of a slab, in VASP, 6 runs (64 atoms): 296 to 2,108 s each on 32 vCPUs (AMD EPYC).", "r²SCAN single point of a partly opened cut, in VASP, 12 runs (64 atoms): 334 to 692 s each on 32 vCPUs (AMD EPYC, Intel Xeon).", "PBEsol relaxation of the crystal, in VASP (4 atoms): 38 s on 16 vCPUs (AMD EPYC).", "PBEsol single point of the closed cell, in VASP, 2 runs (64 atoms): 258 to 372 s each on 32 vCPUs (AMD EPYC).", "PBEsol single point of a slab, in VASP, 4 runs (64 atoms): 431 to 659 s each on 32 vCPUs (AMD EPYC).", "PBEsol single point of a partly opened cut, in VASP, 2 runs (64 atoms): 343 to 365 s each on 32 vCPUs (AMD EPYC, Intel Xeon).", "r²SCAN+rVV10 single point of the closed cell, in VASP, 2 runs (64 atoms): 637 to 691 s each on 32 vCPUs (AMD EPYC).", "r²SCAN+rVV10 single point of a slab, in VASP, 4 runs (64 atoms): 825 to 999 s each on 32 vCPUs (AMD EPYC, Intel Xeon).", "r²SCAN+rVV10 single point of a partly opened cut, in VASP, 2 runs (64 atoms): 528 to 623 s each on 32 vCPUs (AMD EPYC).", "HSE06 single point of the closed cell, in VASP, 2 runs (64 atoms): 988 to 1,018 s each on 32 vCPUs (AMD EPYC).", "HSE06 single point of a slab, in VASP, 2 runs (64 atoms): 1,992 to 2,573 s each on 32 vCPUs (AMD EPYC).", "r²SCAN relaxation of the crystal with its guest, in VASP (64 atoms): 1,321 s on 32 vCPUs (AMD EPYC).", "r²SCAN relaxation of the crystal with its guest, from a shake, in VASP (64 atoms): 2,910 s on 32 vCPUs (AMD EPYC)."]}